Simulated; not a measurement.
{"what": "One Ar atom of 15 eV hits bare amorphous InGaZnO₄, along the normal, as an ion from a plasma would", "aimed_at": "a point 0.1 Å from the highest In atom", "series": "Other records change one of the energy, the projectile, the angle, the aim and the surface.", "method": "Born–Oppenheimer dynamics on r²SCAN forces from plane-wave PAW DFT in VASP, at a cutoff of 400 eV, with the PAW files O_GW_new, Zn_GW, In_d_GW, Ga_d_GW, H_GW and Ar_GW, the Γ point, Gaussian smearing of 0.08 eV and no dipole correction. Our script moved the atoms by velocity Verlet, with a varying time step. The slab was relaxed in r²SCAN, to forces of 0.04 eV/Å, and starts at rest, with no thermal or zero-point motion. The Ar arrives as a neutral atom with 15 eV far from the surface, and stands for an ion that has been neutralised on its way in. The atoms at the slab's back are on weak springs, with friction and a mass of at least 16 daltons, so that they take up the shock as a deep solid would. Atoms over 6.1 Å to the side of the first contact have a weaker friction, which takes up what would have spread sideways, unless the projectile has touched them or they're off their sites. Spin-polarised states are tried as atoms come loose. They're also tried every 70 steps while a bond is broken. If a trial's state is lower, and the atom or group that gains the moment is loose, that gets the difference back as motion, having been pulled back by too high a state. Otherwise the difference is lost. Whatever comes clear of the slab is taken out of the cell, and its energy is corrected for the rest of its way by calculating it and the slab apart. The run ends 60 fs after the last atom had 1 eV or was on its way out, or at a limit of time or steps. It goes on for up to 510 fs after the hardest collision while a halogen, or a projectile heavier than He, is driven in and most of the energy is potential, since it may then rebound. If a bond has changed, an atom other than H is over 2 Å from its place, or the slab has gained or lost an atom, it's then relaxed with its back held, which is a sudden quench.", "surface": "The slab was cut from a glass that the learned potential PET-MAD-S 1.6 quenched from the melt, and that r²SCAN+rVV10 relaxed to zero stress. Its lower part is held, and carries three split water molecules. That potential placed the water, and annealed the slab, and r²SCAN+rVV10 then chose among several forms. This is one patch of 1.2 nm² of one glass, whose sites differ from each other and from other patches'. For this impact it was repeated sideways, to 2 times the area. The cell is Ga₂₄In₂₄Zn₂₄O₁₀₂H₁₂, over 233 Å², and 11.4 Å thick. Here only 40 atoms count as its back, and the rest are free.", "known_errors": "This is one trajectory, and no yield or mean. The first collision changes smoothly with the aim and the energy, but what leaves and what damage stays can change wholly with a shift of a few tenths of an Å, as a real surface's vibrations would bring. The surface is undamaged, where one under a plasma is soon disordered. The electrons stay in their ground state, so an ion's neutralisation energy and any heating of the electrons are left out. Along the part of its path that lies no more than 1 Å outside the slab, Lindhard and Scharff's formula puts the projectile's loss to them at 0.3 eV (2% of its energy), which is only a rough guide for so slow an atom. The usual cells' sizes and frictions were tested with the learned potential NEP89 and a ZBL repulsion, on 780 impacts of Ar at 25 to 75 eV on 13 surfaces, against cells of about 800 to 1,500 atoms, which for the amorphous ones were wider but no deeper. The projectile's fate was the same in 97%, and the energy that it kept differed by a mean 0.4% of the impact's. Where either cell lost an atom off its top, both lost as many in about 70%. The counts of broken bonds differed by 28% of their mean. This sort of impact hasn't been checked against measurements.", "depths": "Depths count down from the host's top, which is the highest atom of its own elements in the slab at rest, outside any loose molecule, and are negative above that. Bonds are judged by distance.", "first_atoms_near_the_line_of_flight_in_r²SCAN": [{"atom": "O", "depth_Å": 0.0, "off_the_line_by_Å": 1.69, "bonded_to": "1 Ga and 1 In", "its_shortest_bond_Å": 1.78, "Bader_charge_e": -1.15}, {"atom": "In", "depth_Å": 1.18, "off_the_line_by_Å": 0.1, "bonded_to": "4 O", "its_shortest_bond_Å": 1.98, "Bader_charge_e": 1.8}, {"atom": "O", "depth_Å": 0.99, "off_the_line_by_Å": 1.87, "bonded_to": "1 Ga and 1 In", "its_shortest_bond_Å": 1.78, "Bader_charge_e": -1.18}, {"atom": "O", "depth_Å": 2.4, "off_the_line_by_Å": 1.75, "bonded_to": "2 In and 1 Zn", "its_shortest_bond_Å": 1.85, "Bader_charge_e": -1.24}], "outcome_in_r²SCAN": "The Ar is reflected, and keeps 5.58 eV (37.2% of its energy). Nothing else leaves within 218 fs. Once relaxed, atoms of the slab that have moved by over 1 Å: 1 In and 3 O (the deepest began 5.0 Å beneath the host's top). The furthest move is 1.97 Å. Bonds between its remaining atoms that are broken: 1 Ga–O. New ones: 5 In–O, 1 Ga–O and 1 Zn–O (1.98 to 2.58 Å).", "the_trajectory_in_r²SCAN": {"fs": 218, "steps": 86, "the_projectile's_greatest_depth_Å": -0.44, "its_closest_approaches_Å": {"In": 1.73, "O": 2.07}, "what_came_clear": [{"what": "Ar", "through": "the top", "clear_after_fs": 82, "kinetic_energy_far_away_eV": 5.58, "degrees_from_the_normal": 37, "turned_by_degrees": 143, "cost_of_the_rest_of_its_way_when_taken_out_eV": 0.02}], "greatest_kinetic_energy_of_one_of_the_slab's_atoms_eV": {"O": {"in_the_trajectory": 1.7, "from_a_head-on_collision_of_two_free_atoms": 12.25}, "In": {"in_the_trajectory": 5.96, "from_a_head-on_collision_of_two_free_atoms": 11.49}, "Ga": {"in_the_trajectory": 0.48, "from_a_head-on_collision_of_two_free_atoms": 13.89}, "Zn": {"in_the_trajectory": 0.26, "from_a_head-on_collision_of_two_free_atoms": 14.13}}, "where_the_energy_is_at_the_end_eV": {"the_motion_of_all_that_left": 5.58, "the_motion_of_all_that_stayed": 3.57, "potential_energy": 5.2, "taken_up_by_friction": 0.56, "lost_by_the_total's_error": 0.09}, "some_steps": {"columns": ["fs", "the projectile's depth, Å", "its kinetic energy, eV", "its nearest atom, Å", "the slab's kinetic energy, eV", "the potential energy, eV"], "rows": [[1.3, -2.94, 15.03, "O 3.39", 0.0, -0.03], [8.9, -2.29, 14.97, "O 2.85", 0.0, 0.03], [16.6, -1.64, 14.4, "O 2.38", 0.02, 0.58], [24.6, -1.0, 11.58, "O 2.09", 0.28, 3.11], [34.4, -0.47, 1.88, "In 1.73", 2.49, 10.71], [38.1, -0.44, 1.53, "In 1.81", 5.04, 8.41], [54.1, -0.94, 5.21, "O 2.50", 6.25, 3.62], [66.8, -1.46, 5.57, "O 2.89", 6.18, 3.31], [79.3, -1.98, 5.6, "O 3.63", 6.15, 3.29], [122.3, null, null, null, 4.28, 5.11], [206.3, null, null, null, 4.11, 4.75]]}}, "the_hardest_collision": {"about": "The step with the greatest force on the projectile, before anything had left. Its potential energy counts from the slab at rest and the projectile far away, and is a single point in each method on r²SCAN's structures.", "fs": 34.4, "depth_Å": -0.47, "nearest_atom": "In", "distance_Å": 1.73, "r²SCAN_force_eV_per_Å": 36.3, "the_projectile's_kinetic_energy_eV": 1.88, "potential_energy_eV": {"r²SCAN": 10.71, "r²SCAN+rVV10": 10.58, "PBEsol": 10.21, "RPBE": 11.46}, "the_methods'_spread": "1.25 eV, which is 8% of the impact's energy"}, "afterwards": {"about": "The slab was relaxed in r²SCAN to forces of 0.06 eV/Å, which can leave a few tenths of an eV of strain. The lasting energy is that of this slab, and of each atom or group that was taken out, relaxed and at rest, over the untouched slab's and the free projectile's. The other methods' are single points on r²SCAN's structures.", "lasting_energy_eV (negative is downhill)": {"r²SCAN": 0.81, "r²SCAN+rVV10": 0.65, "PBEsol": 0.73, "RPBE": 1.74}, "methods_on_its_sign": "they agree", "starting_places_with_no_like_atom_within_1_Å": "1 In and 3 O", "the_furthest_moves_of_over_1_Å": ["O from -1.50 0.78 0.00 to -2.07 0.15 -1.78", "In from -0.09 -0.03 -1.18 to -0.11 0.13 -2.31", "O from -0.53 -0.60 -5.02 to -0.71 0.35 -4.54", "O from -3.46 -1.15 -2.03 to -4.05 -1.55 -2.80"]}, "starting_structure": {"about": "36 atoms at and beneath the first contact, relaxed in r²SCAN. All places are in Cartesian Å, with x and y from the aim, and z from the host's top. The line of flight crosses x = y = 0 at z = -1.18.", "cell": [[-10.511, 10.751, 0.0], [-11.147, -10.751, 0.0], [0.0, 0.0, 25.4]], "r²SCAN_gap_on_these_k-points_eV": 2.0, "atoms": ["O -1.50 0.78 0.00", "O -2.44 3.76 -0.95", "O 1.87 0.12 -0.99", "In -0.09 -0.03 -1.18", "Ga -2.11 1.94 -1.21", "Ga -4.30 3.71 -1.34", "O -4.01 1.84 -1.58", "Zn -1.23 4.95 -1.62", "Zn -1.54 -5.81 -1.62", "O 0.15 -5.13 -1.79", "O 0.47 5.62 -1.79", "O -3.46 -1.15 -2.03", "Zn -3.85 -2.99 -2.03", "O -0.68 -1.61 -2.40", "Ga -4.58 0.28 -2.41", "Zn -0.43 -3.44 -2.44", "O 4.51 -0.21 -2.57", "Ga 2.65 0.15 -2.59", "O -0.84 1.59 -2.60", "O -2.51 -4.27 -2.61", "Zn 1.52 -5.41 -3.12", "O 2.31 -1.43 -3.59", "In 4.35 -1.93 -3.80", "In -2.19 -1.06 -3.81", "O 2.20 1.46 -3.82", "O -3.83 0.30 -4.15", "O 0.50 -3.59 -4.20", "In 0.30 2.25 -4.23", "O 1.17 4.19 -4.57", "Ga 0.88 -1.83 -4.69", "O -2.85 -2.80 -4.96", "O -0.53 -0.60 -5.02", "Zn 3.63 1.45 -5.13", "O -2.43 2.41 -5.27", "O 0.16 2.05 -6.28", "In -1.46 0.74 -6.59"]}, "run_times": ["r²SCAN relaxation in VASP, 2 runs (186 atoms): 4,363 to 9,011 s each on 32 vCPUs (AMD EPYC).", "single points of a free atom or molecule in VASP, in several spin states (r²SCAN) (1 atoms): 32 s on 16 vCPUs (AMD EPYC).", "a leg of a r²SCAN trajectory in VASP, 5 runs (187 atoms): 4,348 to 8,281 s each on 32 vCPUs (AMD EPYC, Intel Xeon).", "single points in VASP (r²SCAN, r²SCAN+rVV10, PBEsol, RPBE), 3 runs (186 to 187 atoms): 1,738 to 2,581 s each on 32 vCPUs (AMD EPYC).", "single points of a free atom or molecule in VASP, in several spin states (r²SCAN, r²SCAN+rVV10, PBEsol, RPBE) (1 atoms): 54 s on 16 vCPUs (AMD EPYC).", "r²SCAN relaxation in VASP, after an impact (186 atoms): 9,694 s on 32 vCPUs (AMD EPYC).", "r²SCAN single point in VASP, with Bader's charges by critic2 (186 atoms): 1,355 s on 32 vCPUs (AMD EPYC)."]}